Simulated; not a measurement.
{"formula": "Sc4InS2", "space_group": "Cmcm", "property": "Bader charges", "method": {"name": "r²SCAN, with Bader's analysis of the density", "program": "our DFT code", "known_error": "In our tests on over 100 crystals, our DFT code's and VASP's mean charges of an element differed by 0.01 e in the median, and by about 0.3 e at most, in perchlorates, where our DFT code's match a calculation with all the electrons."}, "notes": ["Sites are numbered by element in the order of the structure's list, and are given only where an element's atoms differ by 0.05 e or more.", "A Bader charge is not an oxidation state: in a salt it's usually smaller, and in an alloy it also counts how the atoms share the space.", "Our own script averages the atoms' charges, and gives any maximum of the density on a bond between two like atoms of a non-metal or metalloid to those atoms.", "Electrons between the atoms, as in an electride, count as an atom's unless the density has a maximum there."], "values": {"mean_charges_e": {"Sc": 1.36, "In": -1.94, "S": -1.75}, "charges_of_unlike_sites_e": {"Sc1": 1.56, "Sc2": 1.32, "Sc3": 1.28}, "mean_basin_volumes_Å3": {"Sc": 13.6, "In": 39.2, "S": 25.3}}, "structure": {"cell": {"a": 3.689, "b": 12.37, "c": 12.638}, "sites": [["Sc", "4a", 0, 0, 0], ["Sc", "4c", 0, 0.4189, 0.25], ["Sc", "8f", 0, 0.2631, 0.6165], ["In", "4c", 0, 0.1044, 0.25], ["S", "8f", 0, 0.3659, 0.0563]], "relaxed_in": "r²SCAN", "starting_structure": "a guess, made by putting other elements into another crystal's structure, and relaxing or resizing it with learned potentials"}, "ground_state": {"method": "r²SCAN", "program": "our DFT code", "energy_above_hull_meV_per_atom": 6, "magnetic_order": "none"}, "run_times": {"this_property": ["Our DFT code, r²SCAN single point with Bader charges (14 atoms, 324 k-points): 13 s on 16 vCPUs (AMD EPYC)."]}}